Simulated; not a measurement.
{"property": "how strain changes a point defect's energies", "host": "bixbyite In2O3", "formula": "In2O3", "defect": "Cr on a site of In", "symbol": "Cr_In", "method": "Plane-wave PAW DFT, in a supercell of 160 sites with one k-point away from Γ, Gaussian smearing of 0.01 eV and no symmetry, at 0 K and without vibrations, dispersion or spin–orbit coupling. Each charge starts from its own lowest site, structure and spin, which a search of many sites, rebonded shapes and random moves had found in r²SCAN and HSE06, without strain. HSE06 relaxed the atoms to 0.005 eV/Å without strain, and to 0.01 at each strain of the series. DD-r²SCAN and r²SCAN each moved the atoms again, without strain. Each method has its own lattice and elastic constants, and its cutoff's middle is 510 eV in HSE06, 570 eV in DD-r²SCAN and 570 eV in r²SCAN. DD-r²SCAN is a dielectric-dependent global hybrid on r²SCAN, whose 23.2% of exact exchange is the inverse of r²SCAN's optical permittivity. Each relaxed cell was searched for lower electronic states, with an open shell's net spin held. A strained one starts from the unstrained structure and magnetic order, so another form may come lower under strain. Dipoles come from the stress less the perfect supercell's, averaged over the defect's own symmetry. Charged formation energies have Kumagai and Oba's correction, with r²SCAN's static permittivity and its slope in the strain. Their dipoles take the band edge's own slope, in place of the program's estimated offset.", "known_error": "Against measurements, and as a share of their mean size, HSE06 missed the volumes of 12 dopants in Si, Ge, GaAs and diamond by 20% on average, the pressure shifts of 16 levels in Si, Ge, GaAs and InP by 19%, and the traceless dipoles of 6 defects in Si and diamond by 26%, with every clear sign right. Most of those levels' shifts are largely the band's own. No other host was checked, and so no oxide or nitride.", "definitions": "Strain and stress are positive in tension. The conventional cell's a lies along x and its b in the plane of x and y, and tensors are listed as xx, yy, zz, yz, xz and xy. The elastic dipole is minus the formation energy's slope in the strain, with the atoms' chemical potentials fixed. The relaxation volume is that energy's slope in the pressure, where 1 Å³ is 6.24 meV/GPa. It's the crystal's change of volume at a fixed number of sites. An atom's listed neighbours are only its nearest, and may leave out bonds that are over about a tenth longer. A charged defect's values depend on where its electrons go, and have the Fermi level tied to the valence band's top unless they name the conduction band. Where a strain splits either edge, dipoles and slopes take its mean, while the series takes the highest valence state and the lowest conduction one. Under biaxial strain the crystal is a film on the named plane with a free face, and under uniaxial stress a bar along the named direction with free sides, both by linear elasticity. Slopes are for the printed orientation under each equivalent plane or direction. The series takes at each sign the one that lowers the energy most, as if the defect could turn. Each charge is oriented and turned by itself, so the difference of two charges' printed slopes needn't be a level's. The values hold only for the printed form and its copies under the host's symmetry. Any form on an unlike site or along an unlike bond wasn't strained, though it can lie close in energy and have slopes of the other sign.", "notes": ["All the methods share a supercell and k-point that needn't have the host's symmetry. Where an unpaired electron has nearly equal orbitals to choose from, that can pick one or turn the dipole."], "host_crystal": {"space_group": "Ia-3", "a_b_c_Å": {"HSE06": [10.139, 10.139, 10.139], "DD-r²SCAN": [10.079, 10.079, 10.079], "r²SCAN": [10.157, 10.157, 10.157]}, "volume_per_atom_Å3": {"HSE06": 13.03, "DD-r²SCAN": 12.8, "r²SCAN": 13.1}, "bulk_modulus_GPa": {"HSE06": 171, "DD-r²SCAN": 186, "r²SCAN": 169}, "elastic_constants_in_HSE06_GPa": {"C11": 260, "C12": 127, "C44": 67}, "band_gap_eV": {"HSE06": 2.64, "DD-r²SCAN": 3.67, "r²SCAN": 1.67}, "gap_under_pressure_meV_per_GPa": {"HSE06": 37.1, "DD-r²SCAN": 35.6, "r²SCAN": 33.7}, "dipole_to_add_per_unit_charge_for_the_conduction_band_in_HSE06_eV": [6.3, 6.3, 6.3, 0.0, 0.0, 0.0]}, "states": [{"charge": 2, "net_spin_μB": 1, "structure_in_HSE06": {"point_group_within_0.04_Å": "2", "in_words": "One Cr has 4 O at 1.73 to 1.81 Å and 2 O at 2.23 Å, and lies on a site of In, which in the perfect crystal has 6 neighbours at a mean 2.19 Å. The host's other largest moves are O by 0.55 Å and O by 0.55 Å. The largest moments, in μB, are 1.10 on Cr.", "nearest_atoms_Å": ["Cr 0.00 0.00 0.00", "O -1.09 0.56 1.22", "O 1.09 0.56 -1.22", "O -0.87 -1.26 -0.96", "O 0.87 -1.26 0.96", "O -1.36 1.33 -1.17", "O 1.36 1.33 1.17"]}, "Bader_charges_and_volumes_in_HSE06": "Cr +2.24 e and 6.7 Å³; the perfect host's In +1.97 e and 12.1 Å³; the perfect host's O -1.32 e and 13.6 Å³", "elastic_dipole_eV": {"HSE06": [-6.5, -8.3, -6.6, 0.0, 1.1, 0.0], "DD-r²SCAN": [-7.3, -9.2, -7.4, 0.0, 1.0, 0.0], "r²SCAN": [-6.7, -8.2, -6.8, 0.0, 1.0, 0.0]}, "relaxation_volume_Å3": {"HSE06": -6.7, "DD-r²SCAN": -6.9, "r²SCAN": -6.9}, "relaxation_volume_with_the_Fermi_level_at_the_conduction_band_Å3": {"HSE06": 5.2, "DD-r²SCAN": 4.5, "r²SCAN": 3.9}, "slopes_of_the_formation_energy": {"meV_per_%_of_biaxial_strain": {"(0 0 1)": {"HSE06": 83, "DD-r²SCAN": 91, "r²SCAN": 82}, "(0 1 0)": {"HSE06": 50, "DD-r²SCAN": 54, "r²SCAN": 53}, "(1 0 0)": {"HSE06": 86, "DD-r²SCAN": 92, "r²SCAN": 83}}, "meV_per_%_of_strain_under_uniaxial_stress": {"[1 1 0], [1 -1 0]": {"HSE06": 28, "DD-r²SCAN": 31, "r²SCAN": 28}, "[1 0 -1]": {"HSE06": 32, "DD-r²SCAN": 32, "r²SCAN": 31}, "[1 0 1]": {"HSE06": 2, "DD-r²SCAN": 5, "r²SCAN": 5}, "[0 1 -1], [0 1 1]": {"HSE06": 29, "DD-r²SCAN": 32, "r²SCAN": 28}}}}, {"charge": 1, "net_spin_μB": 2, "structure_in_HSE06": {"point_group_within_0.04_Å": "2", "in_words": "One Cr has 4 O at 1.90 to 1.91 Å and 2 O at 2.11 Å, and lies on a site of In, which in the perfect crystal has 6 neighbours at a mean 2.19 Å. The host's other largest moves are O by 0.31 Å and O by 0.31 Å. The largest moments, in μB, are 1.98 on Cr.", "nearest_atoms_Å": ["Cr 0.00 0.00 0.00", "O -0.87 1.36 0.99", "O 0.87 1.36 -0.99", "O -1.18 -0.63 -1.36", "O 1.18 -0.63 1.36", "O -1.32 -1.21 1.13", "O 1.32 -1.21 -1.13"]}, "Bader_charges_and_volumes_in_HSE06": "Cr +2.13 e and 7.4 Å³", "elastic_dipole_eV": {"HSE06": [-10.6, -11.3, -11.0, 0.0, 0.3, 0.0], "DD-r²SCAN": [-11.1, -11.9, -11.4, 0.0, 0.3, 0.0], "r²SCAN": [-10.1, -10.9, -10.3, 0.0, 0.3, 0.0]}, "relaxation_volume_Å3": {"HSE06": -10.3, "DD-r²SCAN": -9.9, "r²SCAN": -9.9}, "relaxation_volume_with_the_Fermi_level_at_the_conduction_band_Å3": {"HSE06": -4.3, "DD-r²SCAN": -4.2, "r²SCAN": -4.5}, "slopes_of_the_formation_energy": {"meV_per_%_of_biaxial_strain": {"(0 0 1)": {"HSE06": 112, "DD-r²SCAN": 115, "r²SCAN": 107}, "(0 1 0)": {"HSE06": 105, "DD-r²SCAN": 105, "r²SCAN": 96}, "(1 0 0)": {"HSE06": 120, "DD-r²SCAN": 121, "r²SCAN": 111}}, "meV_per_%_of_strain_under_uniaxial_stress": {"[1 1 0], [1 -1 0]": {"HSE06": 38, "DD-r²SCAN": 40, "r²SCAN": 36}, "[1 0 -1], [0 1 -1], [0 1 1]": {"HSE06": 40, "DD-r²SCAN": 41, "r²SCAN": 37}, "[1 0 1]": {"HSE06": 32, "DD-r²SCAN": 32, "r²SCAN": 29}}}}, {"charge": 0, "net_spin_μB": 3, "structure_in_HSE06": {"point_group_within_0.04_Å": "-3", "in_words": "One Cr has 6 O at 2.04 Å, and lies on a site of In, which in the perfect crystal has 6 neighbours at a mean 2.18 Å. The largest moments, in μB, are 2.83 on Cr.", "nearest_atoms_Å": ["Cr 0.00 0.00 0.00", "O -1.29 -1.33 -0.87", "O 0.87 -1.29 1.33", "O -0.87 1.29 -1.33", "O -1.33 0.87 1.29", "O 1.29 1.33 0.87", "O 1.33 -0.87 -1.29"]}, "Bader_charges_and_volumes_in_HSE06": "Cr +1.93 e and 8.3 Å³", "elastic_dipole_eV": {"HSE06": [-9.0, -9.0, -9.0, -0.4, -0.4, 0.4], "DD-r²SCAN": [-9.3, -9.3, -9.3, -0.4, -0.4, 0.4], "r²SCAN": [-8.9, -8.9, -8.9, -0.3, -0.3, 0.3]}, "relaxation_volume_Å3": {"HSE06": -8.5, "DD-r²SCAN": -8.0, "r²SCAN": -8.5}, "slopes_of_the_formation_energy": {"meV_per_%_of_biaxial_strain": {"(0 0 1), (0 1 0), (1 0 0)": {"HSE06": 92, "DD-r²SCAN": 92, "r²SCAN": 89}}, "meV_per_%_of_strain_under_uniaxial_stress": {"[1 1 0], [1 0 -1], [0 1 -1]": {"HSE06": 26, "DD-r²SCAN": 26, "r²SCAN": 27}, "[1 -1 0], [1 0 1], [0 1 1]": {"HSE06": 36, "DD-r²SCAN": 37, "r²SCAN": 34}}}}], "levels": [{"transition": "(+2/+1)", "above_the_valence_band_eV": {"HSE06": 0.6, "DD-r²SCAN": 0.7, "r²SCAN": 0.36}, "growth_of_its_distance_from_the_valence_band_meV_per_GPa": {"HSE06": -22, "DD-r²SCAN": -19, "r²SCAN": -19}, "growth_of_its_distance_from_the_conduction_band_meV_per_GPa": {"HSE06": 60, "DD-r²SCAN": 54, "r²SCAN": 53}}, {"transition": "(+1/0)", "notes": ["These charges' lowest forms are different centres, on unlike sites. So this level and its shifts hold only if the defect can move from one to the other."], "above_the_valence_band_eV": {"HSE06": 1.21, "DD-r²SCAN": 1.42, "r²SCAN": 0.91}, "growth_of_its_distance_from_the_valence_band_meV_per_GPa": {"HSE06": 11, "DD-r²SCAN": 12, "r²SCAN": 9}, "growth_of_its_distance_from_the_conduction_band_meV_per_GPa": {"HSE06": 26, "DD-r²SCAN": 24, "r²SCAN": 25}}], "agreement_of_the_methods": "Each of the defect's volumes and slopes has 3 methods. Of the 24 that aren't close to zero, they agree on every sign, and their range is a median 8% of the largest size. They agree on the order of the charges' volumes.", "series_in_HSE06": {"hydrostatic_pressure": {"volume_change_%": [-1.5, 0.0, 1.5], "pressure_GPa": [2.66, 0.0, -2.47], "band_gap_eV": [2.734, 2.637, 2.543], "charge_+2": {"change_in_formation_energy_meV": [-112, 0, 99], "the_same_at_the_conduction_band_meV": [82, 0, -90], "mean_distance_from_Cr_to_its_4_nearest_O_Å": [1.772, 1.771, 1.77]}, "charge_+1": {"change_in_formation_energy_meV": [-168, 0, 160], "the_same_at_the_conduction_band_meV": [-71, 0, 66], "mean_distance_from_Cr_to_its_6_nearest_O_Å": [1.965, 1.973, 1.981]}, "charge_0": {"change_in_formation_energy_meV": [-139, 0, 132], "mean_distance_from_Cr_to_its_6_nearest_O_Å": [2.034, 2.044, 2.055]}, "(+2/+1)_above_the_valence_band_eV": [0.542, 0.598, 0.659], "(+1/0)_between_different_centres_above_the_valence_band_eV": [1.24, 1.211, 1.183]}, "biaxial_strain_on_(0 0 1)_unless_another_is_named": {"strain_%": [-2.0, -1.0, 0.0, 1.0, 2.0], "stress_GPa": [-5.54, -2.7, 0.0, 2.56, 4.99], "volume_change_per_unit_strain": 1.02, "band_gap_eV": [2.72, 2.685, 2.637, 2.558, 2.467], "rise_of_the_valence_top_beyond_its_mean_slope_meV": [38, 15, 0, 13, 33], "charge_+2": {"plane": ["(1 0 0)", "(1 0 0)", null, "(0 1 0)", "(0 1 0)"], "change_in_formation_energy_meV": [-128, -63, 0, 63, 120], "the_same_at_the_conduction_band_meV": [37, 32, 0, -96, -221], "mean_distance_from_Cr_to_its_4_nearest_O_Å": [1.769, 1.771, 1.771, 1.769, 1.764]}, "charge_+1": {"plane": ["(1 0 0)", "(1 0 0)", null, "(0 1 0)", "(0 1 0)"], "change_in_formation_energy_meV": [-210, -106, 0, 115, 231], "the_same_at_the_conduction_band_meV": [-127, -59, 0, 35, 61], "mean_distance_from_Cr_to_its_6_nearest_O_Å": [1.963, 1.968, 1.973, 1.979, 1.986]}, "charge_0": {"change_in_formation_energy_meV": [-188, -93, 0, 92, 182], "mean_distance_from_Cr_to_its_6_nearest_O_Å": [2.031, 2.037, 2.044, 2.052, 2.059]}, "(+2/+1)_above_the_valence_band_eV": [0.517, 0.554, 0.598, 0.649, 0.709], "(+1/0)_between_different_centres_above_the_valence_band_eV": [1.232, 1.224, 1.211, 1.188, 1.161]}, "uniaxial_stress_along_[1 1 0]_unless_another_is_named": {"strain_%": [-1.0, 0.0, 1.0], "stress_GPa": [-1.81, 0.0, 1.74], "volume_change_per_unit_strain": 0.35, "band_gap_eV": [2.654, 2.637, 2.612], "rise_of_the_valence_top_beyond_its_mean_slope_meV": [5, 0, 3], "charge_+2": {"direction": ["[1 0 -1]", null, "[1 0 1]"], "change_in_formation_energy_meV": [-24, 0, 4], "the_same_at_the_conduction_band_meV": [9, 0, -47], "mean_distance_from_Cr_to_its_4_nearest_O_Å": [1.769, 1.771, 1.767]}, "charge_+1": {"direction": ["[0 1 -1]", null, "[1 0 1]"], "change_in_formation_energy_meV": [-36, 0, 33], "the_same_at_the_conduction_band_meV": [-19, 0, 8], "mean_distance_from_Cr_to_its_6_nearest_O_Å": [1.971, 1.973, 1.973]}, "charge_0": {"direction": ["[1 -1 0]", null, "[1 1 0]"], "change_in_formation_energy_meV": [-36, 0, 25], "mean_distance_from_Cr_to_its_6_nearest_O_Å": [2.042, 2.044, 2.047]}, "(+2/+1)_above_the_valence_band_eV": [0.586, 0.598, 0.627], "(+1/0)_between_different_centres_above_the_valence_band_eV": [1.21, 1.211, 1.203]}}, "run_times": ["HSE06 relaxation and search for lower states of the perfect supercell, in the DFT code (160 atoms): 33 s on one H200.", "HSE06 relaxation and search for lower states, in the DFT code, 3 runs (160 atoms): 46 to 65 s each on one H100.", "HSE06 relaxations and searches for lower states under strain of the perfect supercell, in the DFT code (160 atoms): 53 s on one H100.", "HSE06 relaxations and searches for lower states under strain of the perfect supercell, in the DFT code, 8 runs (160 atoms): 51 to 116 s each on one H200.", "HSE06 relaxations and searches for lower states under strain, in the DFT code, 3 runs (160 atoms): 218 to 354 s each on one H100.", "DD-r²SCAN relaxation and search for lower states of the perfect supercell, in the DFT code (160 atoms): 50 s on one H100.", "DD-r²SCAN relaxation and search for lower states, in the DFT code, 3 runs (160 atoms): 64 to 86 s each on one H100.", "r²SCAN relaxation and search for lower states of the perfect supercell, in the DFT code (160 atoms): 91 s on 16 vCPUs (AMD EPYC).", "r²SCAN relaxation and search for lower states, in the DFT code, 3 runs (160 atoms): 124 to 444 s each on 16 vCPUs (AMD EPYC, Intel Xeon)."]}